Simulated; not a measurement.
{"material": "Im-3m Nb(110) on Fm-3m MnO(100)", "family": "metals on semiconductors and insulators", "design": {"substrate": "MnO", "film": "Nb", "fit": 1}, "method": "One abrupt interface between two stoichiometric slabs in vacuum, at 0 K, with the film strained to the substrate. Indices are on the axes of each space group's standard setting. Each crystal was relaxed beforehand in r²SCAN+rVV10 in VASP. The learned potential PET-MAD ranked its faces and endings, and with D3 chose the arrangement, and but for magnetic metals and some other magnets set the film's thinning and inner displacements and each slab's far face, which DFT holds as they are. r²SCAN+rVV10 in our DFT code (PAW, 480 eV, dipole correction) relaxed up to 6 Å on each side of the interface, and the same atoms of each slab alone, for up to three pairs of endings. The values are those of the pair with the highest work of separation less the cost of its two cuts, which is the potential's less what the bare slabs gain in DFT. Band edges are those of the unstrained bulk crystals in HSE06, plus any spin–orbit shift from r²SCAN in VASP, lined up by the atoms' potentials in each slab's middle, and followed to the interface along any field there.", "check_against_measurements": {"summary": "The barriers were compared with published measurements on 249 pairs, whatever face was measured and with a pair's two barriers related by its measured gap, and were 0.45 eV off for electrons and 0.53 for holes (root mean square), with the largest misses on wide gaps. Their differences between two substrates under one metal beat predicting none, though for electrons only narrowly without the gaps of over 5 eV, but those between two metals on one substrate didn't: they were 0.44 eV off against 0.38, though 70% of those measured at 0.2 eV or more had the right sign. The works were compared with those of 62 pairs, mostly from liquid drops on ceramics or glass and then raised by 28% (the median by which the solid metals' calculated surface energies exceed their liquids' measured surface tensions), and were 0.76 J/m² too high on average, most of all on nitrides, SiC and diamond, and their differences were worse than predicting none (1.04 against 0.54 J/m²). The dipole is unchecked. Where two metals' barriers were calculated to differ by 0.65 eV or more, the measured difference was typically a third of that, so a ranking of metals is the calculation's, and may not hold in real contacts. The 25 electron barriers that were calculated at 0.6 eV or less, with 1.5 eV or more for holes, were 0.5 eV too low on average. About a fifth of the library was added after this comparison: most of its magnets, ordered alloys and semimetals, every crystal of over 24 atoms, and those with Pr, Nd or a noble gas. Eleven electron barriers with those metals, seven of them Cr's, were then 0.77 eV off, or 0.43 without Cr on BN, which was 2.2 eV too low. Three more were stopped unfinished.", "properties": {"electron barrier": {"bar": "missed, with an error in a change of substrate of 0.63 eV, against a bar of 0.40 and 1.31 for predicting no change", "least_change_taken_as_resolved": "0.65 eV"}, "hole barrier": {"bar": "missed, with an error in a change of substrate of 0.80 eV, against a bar of 0.40 and 1.71 for predicting no change", "least_change_taken_as_resolved": "0.8 eV"}}, "failed": {"a barrier's change between two metals on one substrate": "an error of 0.44 eV, against a bar of 0.40 and 0.38 for predicting no change", "work of separation": "an error in a change of 1.04 J/m², against a bar of 0.45 and 0.54 for predicting no change"}}, "known_limit": "Against measurements of liquid metals on crystals with a gap, this method's works of separation did worse than predicting no change. They are those of ideal, clean faces, and can be many times the measured ones, above all on diamond, SiC and nitrides. Our DFT code often warns that a k-mesh, which is shifted off Γ, lacks the crystal's symmetry. For 107 bulk crystals with that warning, the HSE06 gaps were within 0.1 eV of VASP's. Its effect on the slabs is untested.", "warnings": ["HSE06 can miss a magnet's gap by over 1 eV. It makes those of iron(III)'s and chromium(III)'s oxides too wide, and those of manganese(II)'s compounds too narrow.", "Nothing tests how far the two crystals would react in time, or whether this interface could be grown. Other faces, endings or oxygen contents can give very different values."], "substrate": {"formula": "MnO", "space_group": "Fm-3m", "lattice_lengths_A": [4.399, 4.399, 4.399], "face": "(100)", "cells_in_the_ending": 1, "outer_planes_before_relaxing": "Mn₂O₂, Mn₂O₂ at 2.2 Å", "on_the_relaxed_bare_face": "each element's outermost atom lies at a depth of 0.0 Å for O and 0.0 Å for Mn", "space_group_note": "The group is that without the spins. The cell was relaxed in a magnetic order of lower symmetry.", "hse06_gap_eV": 3.01, "r2scan_rvv10_gap_without_spin_orbit_coupling_eV": 1.68, "spin_orbit_coupling_included": false, "bare_ionisation_energy_eV": 5.03, "bare_electron_affinity_eV": 2.02}, "film": {"formula": "Nb", "space_group": "Im-3m", "lattice_lengths_A": [3.294, 3.294, 3.294], "face": "(110)", "cells_in_the_ending": 1, "outer_planes_before_relaxing": "Nb, Nb at 2.3 Å", "note": "The lattice lengths are the unstrained crystal's, and the bare levels the strained film's.", "bare_work_function_eV": 4.8}, "fit": "8 cells of Nb(110) on 3 of MnO(100), with [001] along [011], in 58.0 Å² and 148 atoms; the film is strained by −0.9% and −4.7% in the plane and +4.4% along its normal", "values": {"electron_barrier_eV": 0.44, "hole_barrier_eV": 2.57, "work_of_separation_J_per_m2": 1.82, "shortest_distance_across_A": 2.2, "interface_dipole_eV": 2.33}, "standard_errors": {}, "definitions": {"electron_barrier_eV": "The substrate's conduction edge less the Fermi level.", "hole_barrier_eV": "The Fermi level less the substrate's valence edge.", "work_of_separation_J_per_m2": "The energy to part the interface into two relaxed slabs, with the film still strained.", "shortest_distance_across_A": "The shortest distance between an atom of the substrate and one of the film.", "interface_dipole_eV": "How far joining raises the film's levels against the substrate's, from where a common vacuum level puts them."}, "search": ["the learned potential PET-MAD, with D3's dispersion, relaxed 32 placings, and has a work of separation of 1.26 J/m² for this one", "MnO ends, before relaxing and in one cell of its face, in Mn₂O₂, Mn₂O₂ at 2.2 Å", "the potential has no spin, and was given Mg in place of Mn", "in the search, magnetic MnO kept its bulk's structure throughout"], "other_endings": [], "bonding": "shortest distance across 2.20 Å (Nb–O, the film's atom first); contacts within 1.17 times their covalent radii and 0.7 Å of both atoms' shortest: Nb–O 10.3 per nm² at 2.20–2.40 Å, Nb–Mn 22.4 per nm² at 2.68–3.08 Å", "magnetism": ["bulk MnO is antiferromagnetic, with 4.4 µB on Mn, which came lowest from 3 collinear starts in VASP's r²SCAN before it was relaxed, by 50 meV for each magnetic atom; longer and non-collinear orders weren't tried, and the real crystal's may differ", "in our DFT code's spheres, which differ from VASP's, its magnetic atoms nearest the interface have 3.4 to 3.9 µB on Mn, against 4.1 µB on Mn at the bare face; inside the slab they have 4.2 µB on Mn", "MnO's cells are counted as magnetic ones, and its slab's moments needn't cancel", "with spins started as in the bulk, the joined cell has 0.0 µB, and its parts 0.0"], "moments_of_the_structures_atoms_bohr_magnetons": [4.16, 0.04, -4.16, -0.04, 4.16, -0.01, -4.16, 0.01, 4.16, 0.0, -4.16, -0.0, 4.16, -0.0, -4.16, 0.0, 4.16, -0.0, -4.16, -0.0, 4.16, 0.0, -4.16, 0.0, 4.15, 0.0, -4.15, 0.0, 4.11, 0.01, -4.1, 0.02, 3.43, -0.01, -3.91, 0.05, 4.16, 0.04, -4.16, -0.04, 4.16, -0.01, -4.16, 0.01, 4.16, 0.0, -4.16, -0.0, 4.16, -0.0, -4.16, 0.0, 4.16, -0.0, -4.16, -0.0, 4.16, -0.0, -4.16, -0.0, 4.14, -0.0, -4.15, -0.0, 4.1, -0.02, -4.14, -0.0, 3.43, -0.03, -3.44, 0.01, 4.16, 0.04, -4.16, -0.04, 4.16, -0.01, -4.16, 0.01, 4.16, 0.0, -4.16, -0.0, 4.16, -0.0, -4.16, 0.0, 4.16, 0.0, -4.16, -0.0, 4.16, -0.0, -4.16, 0.0, 4.15, 0.0, -4.14, -0.0, 4.15, 0.0, -4.12, -0.01, 3.91, -0.05, -3.42, 0.03, 0.0, -0.0, 0.0, -0.0, 0.0, 0.01, 0.0, 0.01, -0.04, 0.18, -0.0, -0.0, -0.0, 0.02, -0.12, -0.0, 0.0, -0.0, 0.0, -0.0, -0.0, -0.0, -0.0, 0.02, -0.1, -0.01, -0.0, -0.01, 0.04, -0.18, 0.0, 0.0, 0.0, -0.02, 0.12, 0.0, 0.0, 0.01, -0.02, 0.11], "structure": {"cell_A": [[3.141, 0.0, 0.0], [0.0, 18.474, 0.0], [0.0, 0.0, 43.2]], "symbols": "Mn O Mn O Mn O Mn O Mn O Mn O Mn O Mn O Mn O Mn O Mn O Mn O Mn O Mn O Mn O Mn O Mn O Mn O Mn O Mn O Mn O Mn O Mn O Mn O Mn O Mn O Mn O Mn O Mn O Mn O Mn O Mn O Mn O Mn O Mn O Mn O Mn O Mn O Mn O Mn O Mn O Mn O Mn O Mn O Mn O Mn O Mn O Mn O Mn O Mn O Mn O Mn O Mn O Mn O Nb Nb Nb Nb Nb Nb Nb Nb Nb Nb Nb Nb Nb Nb Nb Nb Nb Nb Nb Nb Nb Nb Nb Nb Nb Nb Nb Nb Nb Nb Nb Nb Nb Nb Nb Nb Nb Nb Nb Nb", "substrate_atoms": 108, "positions_from_the_learned_potential_A": [[0.0, 5.66, 6.73], [1.57, 1.04, 6.73], [0.0, 2.58, 6.73], [1.57, 4.12, 6.73], [1.57, 1.1, 8.93], [0.0, 2.64, 8.93], [1.57, 4.18, 8.93], [0.0, 5.72, 8.93], [0.0, 2.7, 11.12], [1.57, 4.24, 11.12], [0.0, 5.78, 11.12], [1.57, 1.16, 11.12], [1.57, 4.3, 13.32], [0.0, 5.84, 13.32], [1.57, 1.23, 13.32], [0.0, 2.76, 13.32], [0.0, 5.91, 15.52], [1.57, 1.29, 15.52], [0.0, 2.83, 15.52], [1.57, 4.37, 15.52], [1.57, 1.35, 17.72], [0.0, 2.89, 17.72], [1.57, 4.43, 17.72], [0.0, 5.97, 17.72], [0.0, 2.95, 19.92], [1.57, 4.49, 19.92], [0.0, 6.03, 19.92], [1.57, 1.41, 19.92], [1.57, 4.56, 22.12], [0.0, 6.1, 22.12], [1.57, 1.48, 22.12], [0.0, 3.02, 22.12], [0.0, 0.0, 24.32], [1.57, 1.54, 24.32], [0.0, 3.08, 24.32], [1.57, 4.62, 24.32], [0.0, 11.81, 6.73], [1.57, 7.2, 6.73], [0.0, 8.73, 6.73], [1.57, 10.27, 6.73], [1.57, 7.26, 8.93], [0.0, 8.8, 8.93], [1.57, 10.34, 8.93], [0.0, 11.88, 8.93], [0.0, 8.86, 11.12], [1.57, 10.4, 11.12], [0.0, 11.94, 11.12], [1.57, 7.32, 11.12], [1.57, 10.46, 13.32], [0.0, 12.0, 13.32], [1.57, 7.38, 13.32], [0.0, 8.92, 13.32], [0.0, 12.06, 15.52], [1.57, 7.45, 15.52], [0.0, 8.99, 15.52], [1.57, 10.53, 15.52], [1.57, 7.51, 17.72], [0.0, 9.05, 17.72], [1.57, 10.59, 17.72], [0.0, 12.13, 17.72], [0.0, 9.11, 19.92], [1.57, 10.65, 19.92], [0.0, 12.19, 19.92], [1.57, 7.57, 19.92], [1.57, 10.71, 22.12], [0.0, 12.25, 22.12], [1.57, 7.63, 22.12], [0.0, 9.17, 22.12], [0.0, 6.16, 24.32], [1.57, 7.7, 24.32], [0.0, 9.24, 24.32], [1.57, 10.78, 24.32], [0.0, 17.97, 6.73], [1.57, 13.35, 6.73], [0.0, 14.89, 6.73], [1.57, 16.43, 6.73], [1.57, 13.42, 8.93], [0.0, 14.96, 8.93], [1.57, 16.49, 8.93], [0.0, 18.03, 8.93], [0.0, 15.02, 11.12], [1.57, 16.56, 11.12], [0.0, 18.1, 11.12], [1.57, 13.48, 11.12], [1.57, 16.62, 13.32], [0.0, 18.16, 13.32], [1.57, 13.54, 13.32], [0.0, 15.08, 13.32], [0.0, 18.22, 15.52], [1.57, 13.6, 15.52], [0.0, 15.14, 15.52], [1.57, 16.68, 15.52], [1.57, 13.67, 17.72], [0.0, 15.21, 17.72], [1.57, 16.75, 17.72], [0.0, 18.29, 17.72], [0.0, 15.27, 19.92], [1.57, 16.81, 19.92], [0.0, 18.35, 19.92], [1.57, 13.73, 19.92], [1.57, 16.87, 22.12], [0.0, 18.41, 22.12], [1.57, 13.79, 22.12], [0.0, 15.33, 22.12], [0.0, 12.32, 24.32], [1.57, 13.86, 24.32], [0.0, 15.39, 24.32], [1.57, 16.93, 24.32], [2.91, 16.94, 36.47], [1.35, 16.94, 34.16], [2.92, 16.94, 31.73], [1.28, 16.94, 29.19], [2.43, 16.93, 26.75], [2.91, 3.08, 36.47], [1.35, 3.09, 34.16], [2.92, 3.09, 31.73], [1.41, 3.09, 29.48], [3.08, 3.07, 27.34], [1.34, 0.78, 36.47], [2.92, 0.78, 34.16], [1.35, 0.78, 31.73], [2.9, 0.72, 29.28], [1.45, 1.02, 26.65], [2.91, 7.7, 36.47], [1.35, 7.71, 34.16], [2.92, 7.7, 31.73], [1.27, 7.7, 29.19], [2.39, 7.7, 26.74], [1.34, 5.39, 36.47], [2.92, 5.4, 34.16], [1.35, 5.39, 31.73], [2.9, 5.45, 29.28], [1.44, 5.13, 26.66], [2.91, 12.32, 36.47], [1.35, 12.32, 34.16], [2.92, 12.32, 31.73], [1.41, 12.32, 29.48], [3.08, 12.32, 27.33], [1.34, 10.01, 36.47], [2.92, 10.01, 34.16], [1.35, 10.01, 31.73], [2.9, 9.95, 29.28], [1.45, 10.27, 26.65], [1.34, 14.63, 36.47], [2.92, 14.63, 34.16], [1.35, 14.63, 31.73], [2.91, 14.69, 29.28], [1.45, 14.37, 26.65]], "relaxed_positions_A": [[0.0, 5.66, 6.73], [1.57, 1.04, 6.73], [0.0, 2.58, 6.73], [1.57, 4.12, 6.73], [1.57, 1.1, 8.93], [0.0, 2.64, 8.93], [1.57, 4.18, 8.93], [0.0, 5.72, 8.93], [0.0, 2.7, 11.12], [1.57, 4.24, 11.12], [0.0, 5.78, 11.12], [1.57, 1.16, 11.12], [1.57, 4.3, 13.32], [0.0, 5.84, 13.32], [1.57, 1.23, 13.32], [0.0, 2.76, 13.32], [0.0, 5.91, 15.52], [1.57, 1.29, 15.52], [0.0, 2.83, 15.52], [1.57, 4.37, 15.52], [1.57, 1.35, 17.72], [0.0, 2.89, 17.72], [1.57, 4.43, 17.72], [0.0, 5.97, 17.72], [-0.01, 2.95, 19.92], [1.57, 4.49, 19.92], [0.0, 6.04, 19.92], [1.56, 1.42, 19.92], [1.55, 4.52, 22.1], [0.04, 6.11, 22.1], [1.55, 1.53, 22.12], [-0.05, 3.02, 22.15], [-0.05, 0.15, 24.25], [1.41, 1.46, 24.27], [0.02, 3.1, 24.57], [1.43, 4.7, 24.27], [0.0, 11.81, 6.73], [1.57, 7.2, 6.73], [0.0, 8.73, 6.73], [1.57, 10.27, 6.73], [1.57, 7.26, 8.93], [0.0, 8.8, 8.93], [1.57, 10.34, 8.93], [0.0, 11.88, 8.93], [0.0, 8.86, 11.12], [1.57, 10.4, 11.12], [0.0, 11.94, 11.12], [1.57, 7.32, 11.12], [1.57, 10.46, 13.32], [0.0, 12.0, 13.32], [1.57, 7.38, 13.32], [0.0, 8.92, 13.32], [0.0, 12.06, 15.52], [1.57, 7.45, 15.52], [0.0, 8.99, 15.52], [1.57, 10.53, 15.52], [1.57, 7.51, 17.72], [0.0, 9.05, 17.72], [1.57, 10.59, 17.72], [0.0, 12.13, 17.72], [0.0, 9.12, 19.92], [1.56, 10.66, 19.92], [-0.01, 12.19, 19.92], [1.58, 7.57, 19.92], [1.55, 10.77, 22.12], [-0.05, 12.25, 22.15], [1.59, 7.64, 22.13], [0.02, 9.17, 22.09], [0.01, 6.05, 24.24], [2.17, 7.7, 24.36], [-0.04, 9.37, 24.25], [1.41, 10.69, 24.28], [0.0, 17.97, 6.73], [1.57, 13.35, 6.73], [0.0, 14.89, 6.73], [1.57, 16.43, 6.73], [1.57, 13.42, 8.93], [0.0, 14.96, 8.93], [1.57, 16.49, 8.93], [0.0, 18.03, 8.93], [0.0, 15.02, 11.12], [1.57, 16.56, 11.12], [0.0, 18.1, 11.12], [1.57, 13.48, 11.12], [1.57, 16.62, 13.32], [0.0, 18.16, 13.32], [1.57, 13.54, 13.32], [0.0, 15.08, 13.32], [0.0, 18.22, 15.52], [1.57, 13.6, 15.52], [0.0, 15.14, 15.52], [1.57, 16.68, 15.52], [1.57, 13.67, 17.72], [0.0, 15.21, 17.72], [1.57, 16.75, 17.72], [0.0, 18.29, 17.72], [0.0, 15.28, 19.92], [1.58, 16.81, 19.92], [0.0, 18.35, 19.92], [1.57, 13.72, 19.92], [1.59, 16.87, 22.14], [0.02, 18.41, 22.09], [1.55, 13.75, 22.1], [0.04, 15.34, 22.1], [0.02, 12.33, 24.57], [1.43, 13.93, 24.27], [-0.01, 15.27, 24.24], [2.2, 16.93, 24.37], [2.86, 16.93, 36.37], [1.29, 16.94, 34.06], [2.86, 16.93, 31.64], [1.25, 16.93, 29.1], [2.66, 16.93, 26.53], [2.86, 3.08, 36.37], [1.29, 3.08, 34.06], [2.86, 3.08, 31.64], [1.34, 3.08, 29.36], [2.98, 3.07, 27.24], [1.29, 0.77, 36.37], [2.86, 0.77, 34.06], [1.29, 0.77, 31.64], [2.85, 0.67, 29.15], [1.31, 0.9, 26.61], [2.86, 7.7, 36.37], [1.29, 7.7, 34.06], [2.86, 7.7, 31.64], [1.24, 7.7, 29.09], [2.63, 7.7, 26.53], [1.29, 5.39, 36.37], [2.86, 5.39, 34.06], [1.29, 5.39, 31.64], [2.85, 5.49, 29.15], [1.32, 5.24, 26.6], [2.86, 12.31, 36.37], [1.29, 12.32, 34.06], [2.86, 12.32, 31.64], [1.34, 12.31, 29.36], [2.98, 12.32, 27.24], [1.29, 10.0, 36.37], [2.86, 10.01, 34.06], [1.29, 10.01, 31.64], [2.85, 9.91, 29.15], [1.31, 10.14, 26.61], [1.29, 14.62, 36.37], [2.86, 14.63, 34.06], [1.29, 14.62, 31.64], [2.86, 14.73, 29.15], [1.32, 14.49, 26.6]], "largest_force_eV_per_A": 0.059}, "run_times": ["structure search with the learned potential PET-MAD and D3 (148 atoms): 138 s on 16 vCPUs (AMD EPYC).", "r²SCAN+rVV10 potentials and edges of a bulk crystal in our DFT code (4 atoms): 5 s on 16 vCPUs (AMD EPYC).", "HSE06 band edges of a bulk crystal in our DFT code (4 atoms): 9 s on 16 vCPUs (AMD EPYC).", "r²SCAN+rVV10 relaxation of a slab in our DFT code (148 atoms): 1,885 s on 60 vCPUs (Intel Xeon).", "r²SCAN+rVV10 single point of a slab in our DFT code (148 atoms): 393 s on 60 vCPUs (Intel Xeon).", "r²SCAN+rVV10 relaxation of a slab in our DFT code, 2 runs (40 to 108 atoms): 59 to 62 s each on 16 vCPUs (AMD EPYC).", "r²SCAN+rVV10 single point of a slab in our DFT code, 2 runs (40 to 108 atoms): 36 to 118 s each on 16 vCPUs (AMD EPYC)."]}